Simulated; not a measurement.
{"series": "Reactions with CH3CH2OH in the gas: protolysis, by its H–CH3CH2O, at a precursor's C2H5", "what_changes": "the precursor, which may be a fragment of one or the product of its earlier exchanges, and may never have been made", "about": "These values are gathered from the members' own records, and the series may have further members that aren't given here. A pair of members is compared in the methods that have both. The methods disagree on it if two put it in opposite orders, each by more than any stated margin, and it's otherwise too close to tell if one is within that margin. Signs are counted likewise. A percentage is null where the mean size is within the margin. Agreement between methods doesn't show that they're right.", "quantities": [{"quantity": "the reaction's enthalpy at 298 K, in kJ/mol", "methods_and_checks": ["Single points in def2-TZVPD in PySCF, on ωB97X-D3(BJ) structures (or in a few cases ωB97X-V's) that the learned potential OrbMol-v2 proposed, with harmonic thermal terms. Each is one reaction of free molecules in the gas, which was listed by rule, and the pair may react faster in another way. Against measurements on small molecules, ωB97M-V missed three of our five marks. Its reaction enthalpies are off by 7 kJ/mol on average (8%) in 27 cases with no transition metal, which passed, and by 20 (24%) in 14 with one, which missed. Its 16 rates of abstraction are off threefold on average, which passed. Its 12 other rates are off twentyfold, and their changes between like cases by 106%, which missed. The worst are its only two of transition metals: Ti(NMe2)4 with NH3 is ten million times too slow, for no known reason, and Fe(CO)4 with H2, which changes spin, 20,000 times too fast. Its 20 activation energies are off by 7 kJ/mol (42%), which missed. In that order CCSD(T), which lacks that Ti case, is off by 6%, 16%, elevenfold, eightfold and 21%. Four more cases have no calculated rate. Nearly all the rates are of silanes and germanes, and none is of Mo, W, Ru, Rh or Ir, nor of an exchange between centres, a silylation, an addition to an oxo or a transfer of O."], "members": [{"member": "Al(C2H5)3 + CH3CH2OH → Al(CH3CH2O)(C2H5)2 + C2H6", "note": "Its own record has doubts.", "ωB97M-V": -153.5, "PW6B95-D3(BJ)": -155.9, "PBE0-D3(BJ)": -148.0, "r²SCAN-D4": -158.2}, {"member": "Ga(C2H5)3 + CH3CH2OH → Ga(CH3CH2O)(C2H5)2 + C2H6", "ωB97M-V": -93.8, "PW6B95-D3(BJ)": -97.8, "PBE0-D3(BJ)": -90.5, "r²SCAN-D4": -100.9}, {"member": "Ru(C2H5)Cp(CO)2 + CH3CH2OH → Ru(CH3CH2O)Cp(CO)2 + C2H6 (Cp is cyclopentadienyl, C5H5)", "note": "Its own record has doubts.", "ωB97M-V": 8.7, "PW6B95-D3(BJ)": 4.7, "PBE0-D3(BJ)": 12.4, "r²SCAN-D4": -2.7}], "agreement": {"margin": 4.0, "all methods": {"on_each_member's_sign": {"agree": 2, "disagree": 0, "too_close_to_tell": 1}, "on_each_pair's_order": {"agree": 3, "disagree": 0}}, "PW6B95-D3(BJ) against ωB97M-V": {"on_each_member's_sign": {"agree": 3, "disagree": 0}, "on_each_pair's_order": {"agree": 3, "disagree": 0}, "mean_difference": -3.47, "mean_absolute_difference_as_percent_of_the_mean_size": 4.1, "mean_absolute_difference_in_changes_between_members_as_percent_of_their_mean_size": 1.0}, "PBE0-D3(BJ) against ωB97M-V": {"on_each_member's_sign": {"agree": 3, "disagree": 0}, "on_each_pair's_order": {"agree": 3, "disagree": 0}, "mean_difference": 4.17, "mean_absolute_difference_as_percent_of_the_mean_size": 4.9, "mean_absolute_difference_in_changes_between_members_as_percent_of_their_mean_size": 1.4}, "r²SCAN-D4 against ωB97M-V": {"on_each_member's_sign": {"agree": 2, "disagree": 0, "too_close_to_tell": 1}, "on_each_pair's_order": {"agree": 3, "disagree": 0}, "mean_difference": -7.73, "mean_absolute_difference_as_percent_of_the_mean_size": 9.1, "mean_absolute_difference_in_changes_between_members_as_percent_of_their_mean_size": 4.1}}}, {"quantity": "the enthalpy of the fastest path's highest saddle over the free reactants at 298 K, in kJ/mol", "methods_and_checks": ["Single points in def2-TZVPD in PySCF, on ωB97X-D3(BJ) structures (or in a few cases ωB97X-V's) that the learned potential OrbMol-v2 proposed, with harmonic thermal terms. Each is one reaction of free molecules in the gas, which was listed by rule, and the pair may react faster in another way. Against measurements on small molecules, ωB97M-V missed three of our five marks. Its reaction enthalpies are off by 7 kJ/mol on average (8%) in 27 cases with no transition metal, which passed, and by 20 (24%) in 14 with one, which missed. Its 16 rates of abstraction are off threefold on average, which passed. Its 12 other rates are off twentyfold, and their changes between like cases by 106%, which missed. The worst are its only two of transition metals: Ti(NMe2)4 with NH3 is ten million times too slow, for no known reason, and Fe(CO)4 with H2, which changes spin, 20,000 times too fast. Its 20 activation energies are off by 7 kJ/mol (42%), which missed. In that order CCSD(T), which lacks that Ti case, is off by 6%, 16%, elevenfold, eightfold and 21%. Four more cases have no calculated rate. Nearly all the rates are of silanes and germanes, and none is of Mo, W, Ru, Rh or Ir, nor of an exchange between centres, a silylation, an addition to an oxo or a transfer of O."], "members": [{"member": "Al(C2H5)3 + CH3CH2OH → Al(CH3CH2O)(C2H5)2 + C2H6", "note": "Its own record has doubts.", "ωB97M-V": -27.4, "PW6B95-D3(BJ)": -27.0, "PBE0-D3(BJ)": -34.6, "r²SCAN-D4": -44.4}, {"member": "Ga(C2H5)3 + CH3CH2OH → Ga(CH3CH2O)(C2H5)2 + C2H6", "ωB97M-V": 26.8, "PW6B95-D3(BJ)": 27.9, "PBE0-D3(BJ)": 20.2, "r²SCAN-D4": 8.6}], "agreement": {"margin": 4.0, "all methods": {"on_each_member's_sign": {"agree": 2, "disagree": 0}, "on_each_pair's_order": {"agree": 1, "disagree": 0}}, "PW6B95-D3(BJ) against ωB97M-V": {"on_each_member's_sign": {"agree": 2, "disagree": 0}, "on_each_pair's_order": {"agree": 1, "disagree": 0}, "mean_difference": 0.75, "mean_absolute_difference_as_percent_of_the_mean_size": 2.8, "mean_absolute_difference_in_changes_between_members_as_percent_of_their_mean_size": 1.3}, "PBE0-D3(BJ) against ωB97M-V": {"on_each_member's_sign": {"agree": 2, "disagree": 0}, "on_each_pair's_order": {"agree": 1, "disagree": 0}, "mean_difference": -6.9, "mean_absolute_difference_as_percent_of_the_mean_size": 25.5, "mean_absolute_difference_in_changes_between_members_as_percent_of_their_mean_size": 1.1}, "r²SCAN-D4 against ωB97M-V": {"on_each_member's_sign": {"agree": 2, "disagree": 0}, "on_each_pair's_order": {"agree": 1, "disagree": 0}, "mean_difference": -17.6, "mean_absolute_difference_as_percent_of_the_mean_size": 64.9, "mean_absolute_difference_in_changes_between_members_as_percent_of_their_mean_size": 2.2}}}]}